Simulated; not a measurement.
{"material": "P4/mmm CoPt(100) on R-3m KHoS₂(10-11)", "family": "metals on semiconductors and insulators", "design": {"substrate": "KHoS2", "film": "CoPt", "fit": 1}, "method": "One abrupt interface between two stoichiometric slabs in vacuum, at 0 K, with the film strained to the substrate. Indices are on the axes of each space group's standard setting. Each crystal was relaxed beforehand in r²SCAN+rVV10 in VASP. The learned potential PET-MAD ranked its faces and endings, and with D3 chose the arrangement, and but for magnetic metals and some other magnets set the film's thinning and inner displacements and each slab's far face, which DFT holds as they are. r²SCAN+rVV10 in our DFT code (PAW, 480 eV, dipole correction) relaxed up to 6 Å on each side of the interface, and the same atoms of each slab alone, for up to three pairs of endings. The values are those of the pair with the highest work of separation less the cost of its two cuts, which is the potential's less what the bare slabs gain in DFT. Band edges are those of the unstrained bulk crystals in HSE06, plus any spin–orbit shift from r²SCAN in VASP, lined up by the atoms' potentials in each slab's middle, and followed to the interface along any field there.", "check_against_measurements": {"summary": "The barriers were compared with published measurements on 249 pairs, whatever face was measured and with a pair's two barriers related by its measured gap, and were 0.45 eV off for electrons and 0.53 for holes (root mean square), with the largest misses on wide gaps. Their differences between two substrates under one metal beat predicting none, though for electrons only narrowly without the gaps of over 5 eV, but those between two metals on one substrate didn't: they were 0.44 eV off against 0.38, though 70% of those measured at 0.2 eV or more had the right sign. The works were compared with those of 62 pairs, mostly from liquid drops on ceramics or glass and then raised by 28% (the median by which the solid metals' calculated surface energies exceed their liquids' measured surface tensions), and were 0.76 J/m² too high on average, most of all on nitrides, SiC and diamond, and their differences were worse than predicting none (1.04 against 0.54 J/m²). The dipole is unchecked. Where two metals' barriers were calculated to differ by 0.65 eV or more, the measured difference was typically a third of that, so a ranking of metals is the calculation's, and may not hold in real contacts. The 25 electron barriers that were calculated at 0.6 eV or less, with 1.5 eV or more for holes, were 0.5 eV too low on average. About a fifth of the library was added after this comparison: most of its magnets, ordered alloys and semimetals, every crystal of over 24 atoms, and those with Pr, Nd or a noble gas. Eleven electron barriers with those metals, seven of them Cr's, were then 0.77 eV off, or 0.43 without Cr on BN, which was 2.2 eV too low. Three more were stopped unfinished.", "properties": {"electron barrier": {"bar": "missed, with an error in a change of substrate of 0.63 eV, against a bar of 0.40 and 1.31 for predicting no change", "least_change_taken_as_resolved": "0.65 eV"}, "hole barrier": {"bar": "missed, with an error in a change of substrate of 0.80 eV, against a bar of 0.40 and 1.71 for predicting no change", "least_change_taken_as_resolved": "0.8 eV"}}, "failed": {"a barrier's change between two metals on one substrate": "an error of 0.44 eV, against a bar of 0.40 and 0.38 for predicting no change", "work of separation": "an error in a change of 1.04 J/m², against a bar of 0.45 and 0.54 for predicting no change"}}, "known_limit": "Against measurements of liquid metals on crystals with a gap, this method's works of separation did worse than predicting no change. They are those of ideal, clean faces, and can be many times the measured ones, above all on diamond, SiC and nitrides. Where our DFT code holds a lanthanide's 4f shell in the core, it uses pslibrary's PAW files with an added f projector. That projector was set by agreement with VASP, so a repeat in VASP isn't wholly independent.", "warnings": ["The 4f electrons of Ho are held in the core, as for a trivalent atom, by pslibrary's PAW files with an added f projector that was set by agreement with VASP.", "Nothing tests how far the two crystals would react in time, or whether this interface could be grown. Other faces, endings or oxygen contents can give very different values."], "caution": "Some of these results are doubtful; see the notes after them.", "substrate": {"formula": "KHoS2", "space_group": "R-3m", "lattice_lengths_A": [4.0, 4.0, 21.816], "face": "(10-11)", "cells_in_the_ending": 2, "outer_planes_before_relaxing": "K, S₂ at 0.8 Å, Ho₂ at 1.7 Å, S₂ at 2.6 Å", "on_the_relaxed_bare_face": "each element's outermost atom lies at a depth of 0.0 Å for K, 0.9 Å for S and 2.0 Å for Ho", "hse06_gap_eV": 3.18, "r2scan_rvv10_gap_without_spin_orbit_coupling_eV": 2.65, "spin_orbit_coupling_included": true, "bare_ionisation_energy_eV": 5.03, "bare_electron_affinity_eV": 1.85}, "film": {"formula": "CoPt", "space_group": "P4/mmm", "lattice_lengths_A": [2.672, 2.672, 3.711], "face": "(100)", "cells_in_the_ending": 1, "outer_planes_before_relaxing": "Pt, Co at 1.3 Å, Pt at 2.7 Å", "on_the_relaxed_bare_face": "each element's outermost atom lies at a depth of 0.0 Å for Pt and 1.3 Å for Co", "note": "The lattice lengths are the unstrained crystal's, and the bare levels the strained film's.", "bare_work_function_eV": 4.73}, "fit": "6 cells of CoPt(100) on 2 of KHoS₂(10-11), with [012] along [01-1-1], in 58.9 Å² and 108 atoms; the film is strained by +4.1% and −4.9% in the plane and +0.4% along its normal", "values": {"electron_barrier_eV": 1.55, "hole_barrier_eV": 1.63, "work_of_separation_J_per_m2": 1.34, "shortest_distance_across_A": 2.3, "interface_dipole_eV": 1.33}, "standard_errors": {}, "definitions": {"electron_barrier_eV": "The substrate's conduction edge less the Fermi level.", "hole_barrier_eV": "The Fermi level less the substrate's valence edge.", "work_of_separation_J_per_m2": "The energy to part the interface into two relaxed slabs, with the film still strained.", "shortest_distance_across_A": "The shortest distance between an atom of the substrate and one of the film.", "interface_dipole_eV": "How far joining raises the film's levels against the substrate's, from where a common vacuum level puts them."}, "search": ["the learned potential PET-MAD, with D3's dispersion, relaxed 32 placings of 2 pairs of endings, and has a work of separation of 1.53 J/m² for this one", "KHoS₂(10-11) is made neutral by a partly filled outer plane, and ends, before relaxing and in 2 cells of its face, in K, S₂ at 0.8 Å, Ho₂ at 1.7 Å, S₂ at 2.6 Å", "CoPt ends, before relaxing and in one cell of its face, in Pt, Co at 1.3 Å, Pt at 2.7 Å", "CoPt's (100) is (110) on the fcc-like axes that are often used for it", "the potential has no spin, and was given Y in place of Ho and Ni in place of Co", "in the search, ferromagnetic CoPt kept its bulk's structure throughout"], "other_endings": ["in the same DFT with CoPt ending in Co, Pt at 1.3 Å, Co at 2.7 Å, which ranks 0.17 J/m² behind: electron barrier 1.12 eV, hole barrier 2.06 eV, dipole +1.46 eV and work of separation 0.96 J/m², with a bare work function of 4.44 eV for CoPt and Co–S nearest across (its joined cell's furthest atom, of K, moved 1.33 Å; less sure, for a rearranged joined cell)"], "bonding": "shortest distance across 2.30 Å (Pt–S, the film's atom first); contacts within 1.17 times their covalent radii and 0.7 Å of both atoms' shortest: Pt–S 5.1 per nm² at 2.30–2.39 Å, Pt–Ho 6.8 per nm² at 3.03–3.69 Å, Pt–K 5.1 per nm² at 3.05–3.13 Å, Co–K 1.7 per nm² at 3.14 Å", "structure": {"cell_A": [[-2.0, 7.363, 0.0], [-7.999, 0.0, 0.0], [0.0, 0.0, 48.0]], "symbols": "K S S Ho Ho S S K K S S Ho Ho S S K K S S Ho Ho S S K K S S Ho Ho S S K K S S Ho Ho S S K K S S Ho Ho S S K Co Pt Co Pt Co Pt Co Pt Co Pt Co Pt Co Pt Co Pt Co Pt Co Pt Co Pt Co Pt Co Pt Co Pt Co Pt Co Pt Co Pt Co Pt Co Pt Co Pt Co Pt Co Pt Co Pt Co Pt Co Pt Co Pt Co Pt Co Pt Co Pt Co Pt", "substrate_atoms": 48, "positions_from_the_learned_potential_A": [[-6.02, 4.33, 7.12], [-4.03, 6.45, 8.01], [-7.97, 6.51, 7.96], [-8.01, 0.43, 9.04], [-3.99, 0.5, 9.09], [-6.02, 2.3, 9.77], [-1.98, 2.24, 9.83], [-3.96, 4.56, 10.55], [-8.04, 4.57, 10.53], [-1.99, 6.88, 11.53], [-6.01, 6.88, 11.54], [-6.0, 1.26, 12.36], [-2.0, 1.24, 12.37], [-4.0, 2.88, 13.3], [-8.0, 2.88, 13.3], [-2.0, 5.19, 14.1], [-6.0, 5.19, 14.1], [-6.0, 0.14, 14.9], [-2.0, 0.14, 14.9], [-4.0, 1.78, 15.81], [-8.0, 1.78, 15.81], [-2.0, 3.42, 16.72], [-6.0, 3.42, 16.72], [-8.0, 5.73, 17.52], [-4.0, 5.73, 17.52], [-4.0, 0.69, 18.32], [-8.0, 0.69, 18.32], [-2.0, 2.32, 19.23], [-6.0, 2.32, 19.23], [-8.0, 3.96, 20.14], [-4.0, 3.96, 20.14], [-6.0, 6.28, 20.94], [-2.0, 6.28, 20.94], [-2.0, 1.23, 21.74], [-6.0, 1.23, 21.74], [-8.0, 2.86, 22.75], [-4.0, 2.92, 22.67], [-6.01, 4.48, 23.7], [-2.0, 4.43, 23.65], [-3.91, 6.77, 24.31], [-8.1, 6.79, 24.2], [-7.98, 1.59, 25.27], [-4.02, 1.79, 25.05], [-6.03, 3.14, 26.37], [-2.0, 3.04, 26.37], [-3.9, 5.0, 26.88], [-8.1, 4.89, 26.56], [-6.18, 6.99, 26.75], [-1.39, 3.35, 40.88], [-2.55, 5.19, 39.53], [-1.39, 3.35, 38.19], [-2.55, 5.19, 36.85], [-1.39, 3.35, 35.51], [-2.55, 5.19, 34.17], [-1.39, 3.35, 32.82], [-2.55, 5.19, 31.48], [-1.39, 3.35, 30.14], [-2.55, 5.19, 28.8], [-4.05, 3.35, 40.88], [-5.22, 5.19, 39.53], [-4.05, 3.35, 38.19], [-5.22, 5.19, 36.85], [-4.05, 3.35, 35.51], [-5.22, 5.19, 34.17], [-4.05, 3.35, 32.82], [-5.22, 5.19, 31.48], [-4.05, 3.35, 30.14], [-5.22, 5.19, 28.8], [-3.72, 7.03, 40.88], [-2.89, 1.51, 39.53], [-3.72, 7.03, 38.19], [-2.89, 1.51, 36.85], [-3.72, 7.03, 35.51], [-2.89, 1.51, 34.17], [-3.72, 7.03, 32.82], [-2.89, 1.51, 31.48], [-3.72, 7.03, 30.14], [-2.89, 1.51, 28.8], [-6.72, 3.35, 40.88], [-7.89, 5.19, 39.53], [-6.72, 3.35, 38.19], [-7.89, 5.19, 36.85], [-6.72, 3.35, 35.51], [-7.89, 5.19, 34.17], [-6.72, 3.35, 32.82], [-7.89, 5.19, 31.48], [-6.72, 3.35, 30.14], [-7.89, 5.19, 28.8], [-6.39, 7.03, 40.88], [-5.55, 1.51, 39.53], [-6.39, 7.03, 38.19], [-5.55, 1.51, 36.85], [-6.39, 7.03, 35.51], [-5.55, 1.51, 34.17], [-6.39, 7.03, 32.82], [-5.55, 1.51, 31.48], [-6.39, 7.03, 30.14], [-5.55, 1.51, 28.8], [-9.05, 7.03, 40.88], [-8.22, 1.51, 39.53], [-9.05, 7.03, 38.19], [-8.22, 1.51, 36.85], [-9.05, 7.03, 35.51], [-8.22, 1.51, 34.17], [-9.05, 7.03, 32.82], [-8.22, 1.51, 31.48], [-9.05, 7.03, 30.14], [-8.22, 1.51, 28.8]], "relaxed_positions_A": [[-6.02, 4.33, 7.12], [-4.03, 6.45, 8.01], [-7.97, 6.51, 7.96], [-8.01, 0.43, 9.04], [-3.99, 0.5, 9.09], [-6.02, 2.3, 9.77], [-1.98, 2.24, 9.83], [-3.96, 4.56, 10.55], [-8.04, 4.57, 10.53], [-1.99, 6.88, 11.53], [-6.01, 6.88, 11.54], [-6.0, 1.26, 12.36], [-2.0, 1.24, 12.37], [-4.0, 2.88, 13.3], [-8.0, 2.88, 13.3], [-2.0, 5.19, 14.1], [-6.0, 5.19, 14.1], [-6.0, 0.14, 14.9], [-2.0, 0.14, 14.9], [-4.0, 1.78, 15.81], [-8.0, 1.78, 15.81], [-2.0, 3.42, 16.72], [-6.0, 3.42, 16.72], [-8.0, 5.73, 17.52], [-4.0, 5.73, 17.52], [-4.0, 0.69, 18.32], [-8.0, 0.69, 18.32], [-2.0, 2.32, 19.23], [-6.0, 2.32, 19.23], [-8.0, 3.96, 20.14], [-4.0, 3.96, 20.14], [-6.0, 6.28, 20.94], [-2.0, 6.28, 20.94], [-2.0, 1.23, 21.74], [-6.0, 1.23, 21.74], [-8.0, 2.85, 22.68], [-4.01, 2.89, 22.63], [-6.01, 4.46, 23.65], [-2.0, 4.42, 23.62], [-3.92, 6.78, 24.3], [-8.09, 6.79, 24.22], [-7.99, 1.64, 25.23], [-4.03, 1.74, 25.01], [-6.02, 3.2, 26.19], [-2.02, 3.16, 26.16], [-3.95, 4.99, 26.85], [-8.07, 4.93, 26.6], [-6.12, 7.07, 26.95], [-1.38, 3.37, 40.92], [-2.54, 5.21, 39.58], [-1.38, 3.37, 38.23], [-2.54, 5.21, 36.89], [-1.38, 3.37, 35.55], [-2.54, 5.21, 34.21], [-1.41, 3.36, 32.8], [-2.53, 5.34, 31.47], [-1.35, 3.37, 30.27], [-2.59, 5.13, 28.79], [-4.04, 3.37, 40.92], [-5.21, 5.21, 39.58], [-4.04, 3.37, 38.23], [-5.21, 5.21, 36.89], [-4.04, 3.37, 35.55], [-5.21, 5.21, 34.21], [-4.01, 3.37, 32.84], [-5.23, 5.25, 31.5], [-3.91, 3.36, 30.38], [-5.24, 4.85, 28.85], [-3.71, 7.05, 40.92], [-2.88, 1.53, 39.58], [-3.71, 7.05, 38.23], [-2.88, 1.53, 36.89], [-3.71, 7.05, 35.55], [-2.88, 1.53, 34.21], [-3.71, 7.04, 32.95], [-2.9, 1.38, 31.53], [-3.78, 7.08, 29.94], [-2.76, 1.8, 28.77], [-6.71, 3.37, 40.92], [-7.88, 5.21, 39.58], [-6.71, 3.37, 38.23], [-7.88, 5.21, 36.89], [-6.71, 3.37, 35.55], [-7.88, 5.21, 34.21], [-6.72, 3.37, 32.83], [-7.88, 5.29, 31.53], [-6.79, 3.33, 30.33], [-7.93, 5.08, 28.88], [-6.38, 7.05, 40.92], [-5.54, 1.53, 39.58], [-6.38, 7.05, 38.23], [-5.54, 1.53, 36.89], [-6.38, 7.05, 35.55], [-5.54, 1.53, 34.21], [-6.38, 7.03, 32.93], [-5.55, 1.46, 31.55], [-6.36, 7.05, 30.08], [-5.43, 1.82, 28.85], [-9.04, 7.05, 40.92], [-8.21, 1.53, 39.58], [-9.04, 7.05, 38.23], [-8.21, 1.53, 36.89], [-9.04, 7.05, 35.55], [-8.21, 1.53, 34.21], [-9.04, 7.06, 32.95], [-8.23, 1.42, 31.5], [-8.91, 7.12, 29.99], [-8.11, 1.62, 28.78]], "largest_force_eV_per_A": 0.059}, "notes_on_the_results": {"warnings": ["KHoS₂'s bare levels, and so the dipole, are those of its partly filled plane, and may be far from a real surface's. So may the line-up, where the crystals hardly bond."]}, "run_times": ["structure search with the learned potential PET-MAD and D3 (108 atoms): 174 s on 16 vCPUs (AMD EPYC).", "r²SCAN+rVV10 potentials and edges of a bulk crystal in our DFT code (4 atoms): 6 s on 16 vCPUs (AMD EPYC).", "HSE06 band edges of a bulk crystal in our DFT code (4 atoms): 18 s on 16 vCPUs (AMD EPYC).", "r²SCAN+rVV10 relaxation of a slab in our DFT code, 5 runs (48 to 108 atoms): 44 to 3,605 s each on 16 vCPUs (Intel Xeon).", "r²SCAN+rVV10 single point of a slab in our DFT code, 2 runs (108 atoms): 413 to 592 s each on 60 vCPUs (Intel Xeon).", "r²SCAN+rVV10 single point of a slab in our DFT code, 3 runs (48 to 60 atoms): 46 to 287 s each on 16 vCPUs (Intel Xeon).", "r²SCAN+rVV10 single point of a slab in our DFT code, with no result as it stopped with an error, 4 runs: 660 to 1,881 s each on 16 vCPUs (Intel Xeon)."]}